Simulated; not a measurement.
{"reaction": "TiBr3F + HF → TiBr2F2 + HBr", "what": "Protolysis in the gas: the F of HF takes the place of Br on Ti, and that leaves with its H.", "about": "One reaction of two uncharged molecules in the gas. The first is a precursor for atomic layer or chemical vapour deposition, a fragment of one or the product of its earlier exchanges, and the other a co-reactant, etchant, by-product or radical that it may meet. Such reactions run where doses overlap, and are only analogues of those on a surface. The reaction was listed by rule, so the same pair may react faster in another way, and its molecules may never have been made. Each is taken as a monomer, though some, such as BH3 and many of Al's, dimerise. Formulas show which atoms are joined, and no multiple bonds.", "method": {"program": "PySCF 2.15.1, in Gaussian basis sets with density fitting. Elements beyond Kr have scalar-relativistic core potentials, and lighter ones no relativity.", "search": "The learned potential OrbMol-v2 searched each molecule's shapes, conformers and spins. It sought the path from random guesses with the bonds half made, and by drawing the free molecules together, and followed each saddle down on both sides. Isomers of one complex are taken to interconvert freely.", "structures": "The lowest few forms of each molecule and the lowest path's saddles were relaxed in ωB97X-D3(BJ), in def2-TZVP with def2-SVP on C and H. So were that path's intermediates, and the reactants' complex and the deepest one where the potential binds them by over 34 kJ/mol, in one whole spin. That functional also gave the harmonic vibrations (by finite differences), the dipoles, the Mayer bond orders and the Hirshfeld charges, whose free atoms are spherical, spin-restricted Hartree–Fock ones.", "energies": "Single points on those structures in def2-TZVPD, with no counterpoise correction. ωB97M-V is the main method, and each molecule has the spin that is lowest in it. Open shells are unrestricted, and so is a singlet saddle, pair's complex or molecule with a partly filled d shell, where ωB97X-D3(BJ) finds that lower. Those states were tested for stability only in that functional, from which the others start. The d⁰ molecules of Cr, Ru and Os were tested too, unless a doubt says otherwise, but are taken as open shells only where all four functionals prefer that by 8 kJ/mol or more, since exact exchange favours it. Other singlet molecules are restricted and untested. r²SCAN has no exact exchange, and usually puts barriers too low. Spin–orbit coupling is left out, but for the levels of free O, OH and halogen atoms, which are from separate first-order PBE0 runs in our DFT code.", "CCSD(T)": "On restricted Hartree–Fock orbitals with a frozen core, in def2-TZVPP, plus MP2's change on going to def2-QZVPP. It isn't extrapolated to a complete basis. Transition metals' outer s and p shells, and the d shells of Ga to Br and In to I, are correlated in these valence bases with no counterpoise correction, which overbinds their saddles and complexes (by up to 26 kJ/mol, or 39%, in a few tests in MP2).", "thermal_terms": "Ideal gases at 1 bar, of rigid rotors with unscaled harmonic vibrations, each in one conformer. The entropy of modes under about 100 cm⁻¹ is damped by Grimme's formula. All the methods share these terms.", "rates": "Transition-state theory from the free reactants over each saddle, with Eckart's tunnelling. That is in series with their meeting, as hard spheres 5 Å across, and with the products' parting, by detailed balance with such a meeting (or for a single product, with its falling apart at kT/h). They're forward rates, in the limit of high pressure, with any complex in a steady state. An error of 10 kJ/mol changes one eightfold at 300 °C. The shared entropies' error can be tenfold too, and isn't in the spread."}, "known_errors": ["Against measurements on small molecules, ωB97M-V missed three of our five marks. Its reaction enthalpies are off by 7 kJ/mol on average (8%) in 27 cases with no transition metal, which passed, and by 20 (24%) in 14 with one, which missed. Its 16 rates of abstraction are off threefold on average, which passed. Its 12 other rates are off twentyfold, and their changes between like cases by 106%, which missed. The worst are its only two of transition metals: Ti(NMe2)4 with NH3 is ten million times too slow, for no known reason, and Fe(CO)4 with H2, which changes spin, 20,000 times too fast. Its 20 activation energies are off by 7 kJ/mol (42%), which missed. In that order CCSD(T), which lacks that Ti case, is off by 6%, 16%, elevenfold, eightfold and 21%. Four more cases have no calculated rate. Nearly all the rates are of silanes and germanes, and none is of Mo, W, Ru, Rh or Ir, nor of an exchange between centres, a silylation, an addition to an oxo or a transfer of O.", "In 47 random cases with a rate, most of them small, a separate search from other random starts gave one over ten times higher in 1 (2%), by 300,000 times, and over ten times lower in 2.", "DFT refines only the potential's lowest saddle for a stage, unless that fails. "], "molecules": {"TiBr3F": {"spin": "singlet", "reacting_bonds": ["Ti–Br 2.31 Å, order 1.20"], "dipole_D": 0.37, "symmetry_number": 3}, "HF": {"spin": "singlet", "reacting_bonds": ["H–F 0.93 Å, order 0.97"], "dipole_D": 1.9, "symmetry_number": 1}, "TiBr2F2": {"spin": "singlet", "reacting_bonds": ["Ti–F 1.73 Å, order 1.03"], "dipole_D": 0.35, "symmetry_number": 2}, "HBr": {"spin": "singlet", "reacting_bonds": ["H–Br 1.42 Å, order 0.99"], "dipole_D": 0.95, "symmetry_number": 1}}, "reaction_enthalpy_at_298_K_kJ_mol": {"ωB97M-V": -30.7, "PW6B95-D3(BJ)": -20.6, "PBE0-D3(BJ)": -19.9, "r²SCAN-D4": -28.0, "CCSD(T)": -13.3, "range": "17.4 kJ/mol, 77% of their mean size", "signs": "agree"}, "of_which_zero_point_kJ_mol": -4.8, "reaction_entropy_at_298_K_J_mol_K": 9.0, "ωB97M-V_reaction_free_energy_at_1_bar_kJ_mol": {"100 °C": -34.4, "200 °C": -35.7, "300 °C": -37.0, "400 °C": -38.4}, "paths": [{"whole_spin": "singlet", "tries": 192, "path": "The lowest found. A lower one may exist.", "stages": [{"saddle_between": "the reactants' complex and the products' complex, by descents in DFT", "imaginary_mode_cm-1": "629i", "enthalpy_over_the_free_reactants_at_298_K_kJ_mol": {"ωB97M-V": 28.0, "PW6B95-D3(BJ)": 31.5, "PBE0-D3(BJ)": 26.0, "r²SCAN-D4": 13.3, "CCSD(T)": 37.0, "range": "23.7 kJ/mol, 87% of their mean size", "signs": "agree"}, "of_which_zero_point_kJ_mol": -5.2, "entropy_at_298_K_J_mol_K": -139.8, "parting": ["Ti–Br 2.70 Å, order 0.59", "H–F 1.21 Å, order 0.36"], "forming": ["Ti–F 1.95 Å, order 0.55", "H–Br 1.63 Å, order 0.56"], "charge_on_the_first_reactants_atoms_e": 0.03, "structure_Å": "Ti 0.00 0.00 0.00; Br -0.83 2.35 1.03; Br -1.87 -1.10 0.77; Br -0.36 0.71 -2.16; F 1.08 -1.33 -0.26; F 1.36 0.76 1.18; H 0.62 1.70 1.38"}]}], "rates": {"°C": [100, 200, 300, 400], "log10_rate_constant_cm3_per_molecule_and_s": {"ωB97M-V": [-17.5, -16.6, -16.0, -15.5], "PW6B95-D3(BJ)": [-18.0, -17.0, -16.3, -15.8], "PBE0-D3(BJ)": [-17.3, -16.4, -15.8, -15.3], "r²SCAN-D4": [-15.5, -15.0, -14.6, -14.3], "CCSD(T)": [-18.8, -17.6, -16.8, -16.2], "range": [3.3, 2.6, 2.2, 1.9]}, "ωB97M-V_log10_chance_per_collision": [-8.3, -7.4, -6.8, -6.3], "ωB97M-V_limited_at_300_°C_by": "a saddle", "ωB97M-V_tunnelling_factor_at_the_highest_saddle": [1.3, 1.2, 1.1, 1.1]}, "run_times": ["search over shapes, conformers and spins, with the learned potential OrbMol-v2, 4 runs (2 to 5 atoms): 12 to 18 s each on 4 vCPUs (AMD EPYC).", "ωB97X-D3(BJ) relaxations and vibrations, and single points in four functionals, in PySCF, 2 runs (5 atoms): 208 to 630 s each on 8 vCPUs (Intel Xeon).", "ωB97X-D3(BJ) relaxations and vibrations, and single points in four functionals, in PySCF, 2 runs (2 atoms): 10 s each on 4 vCPUs (AMD EPYC).", "search for a reaction's path, with the learned potential OrbMol-v2, 2 runs (7 atoms): 145 to 228 s each on 16 vCPUs (AMD EPYC).", "ωB97X-D3(BJ) saddle search and vibrations, and single points in four functionals, in PySCF (7 atoms): 2,055 s on 8 vCPUs (AMD EPYC).", "CCSD(T) in a triple-zeta basis, and MP2 in that and a quadruple-zeta one, in PySCF, 2 runs (5 to 7 atoms): 648 to 1,416 s each on 16 vCPUs (AMD EPYC).", "CCSD(T) in a triple-zeta basis, and MP2 in that and a quadruple-zeta one, in PySCF, 2 runs (2 atoms): 4 to 6 s each on 4 vCPUs (AMD EPYC).", "CCSD(T) in a triple-zeta basis, and MP2 in that and a quadruple-zeta one, in PySCF (5 atoms): 512 s on 8 vCPUs (AMD EPYC)."]}